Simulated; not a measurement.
{"reaction": "Pt(CH3)2(CO)2 + SiH2 → Pt(SiH2CH3)(CH3)(CO)2", "what": "Insertion in the gas: SiH2 inserts into the Pt–CH3 bond.", "about": "One reaction of two uncharged molecules in the gas. The first is a precursor for atomic layer or chemical vapour deposition, a fragment of one or the product of its earlier exchanges, and the other a co-reactant, etchant, by-product or radical that it may meet. Such reactions run where doses overlap, and are only analogues of those on a surface. The reaction was listed by rule, so the same pair may react faster in another way, and its molecules may never have been made. Each is taken as a monomer, though some, such as BH3 and many of Al's, dimerise. Formulas show which atoms are joined, and no multiple bonds.", "method": {"program": "PySCF 2.15.1, in Gaussian basis sets with density fitting. Elements beyond Kr have scalar-relativistic core potentials, and lighter ones no relativity.", "search": "The learned potential OrbMol-v2 searched each molecule's shapes, conformers and spins. It sought the path from random guesses with the bonds half made, and by drawing the free molecules together, and followed each saddle down on both sides. Isomers of one complex are taken to interconvert freely.", "structures": "The lowest few forms of each molecule and the lowest path's saddles were relaxed in ωB97X-D3(BJ), in def2-TZVP with def2-SVP on C and H. So were that path's intermediates, and the reactants' complex and the deepest one where the potential binds them by over 34 kJ/mol, in one whole spin. That functional also gave the harmonic vibrations (by finite differences), the dipoles, the Mayer bond orders and the Hirshfeld charges, whose free atoms are spherical, spin-restricted Hartree–Fock ones.", "energies": "Single points on those structures in def2-TZVPD, with no counterpoise correction. ωB97M-V is the main method, and each molecule has the spin that is lowest in it. Open shells are unrestricted, and so is a singlet saddle, pair's complex or molecule with a partly filled d shell, where ωB97X-D3(BJ) finds that lower. Those states were tested for stability only in that functional, from which the others start. The d⁰ molecules of Cr, Ru and Os were tested too, unless a doubt says otherwise, but are taken as open shells only where all four functionals prefer that by 8 kJ/mol or more, since exact exchange favours it. Other singlet molecules are restricted and untested. r²SCAN has no exact exchange, and usually puts barriers too low. Spin–orbit coupling is left out, but for the levels of free O, OH and halogen atoms, which are from separate first-order PBE0 runs in our DFT code.", "CCSD(T)": "On restricted Hartree–Fock orbitals with a frozen core, in def2-TZVPP, plus MP2's change on going to def2-QZVPP. It isn't extrapolated to a complete basis. Transition metals' outer s and p shells, and the d shells of Ga to Br and In to I, are correlated in these valence bases with no counterpoise correction, which overbinds their saddles and complexes (by up to 26 kJ/mol, or 39%, in a few tests in MP2).", "thermal_terms": "Ideal gases at 1 bar, of rigid rotors with unscaled harmonic vibrations, each in one conformer. The entropy of modes under about 100 cm⁻¹ is damped by Grimme's formula. All the methods share these terms.", "rates": "Transition-state theory from the free reactants over each saddle, with Eckart's tunnelling. That is in series with their meeting, as hard spheres 5 Å across, and with the products' parting, by detailed balance with such a meeting (or for a single product, with its falling apart at kT/h). They're forward rates, in the limit of high pressure, with any complex in a steady state. An error of 10 kJ/mol changes one eightfold at 300 °C. The shared entropies' error can be tenfold too, and isn't in the spread."}, "known_errors": ["Against measurements on small molecules, ωB97M-V missed three of our five marks. Its reaction enthalpies are off by 7 kJ/mol on average (8%) in 27 cases with no transition metal, which passed, and by 20 (24%) in 14 with one, which missed. Its 16 rates of abstraction are off threefold on average, which passed. Its 12 other rates are off twentyfold, and their changes between like cases by 106%, which missed. The worst are its only two of transition metals: Ti(NMe2)4 with NH3 is ten million times too slow, for no known reason, and Fe(CO)4 with H2, which changes spin, 20,000 times too fast. Its 20 activation energies are off by 7 kJ/mol (42%), which missed. In that order CCSD(T), which lacks that Ti case, is off by 6%, 16%, elevenfold, eightfold and 21%. Four more cases have no calculated rate. Nearly all the rates are of silanes and germanes, and none is of Mo, W, Ru, Rh or Ir, nor of an exchange between centres, a silylation, an addition to an oxo or a transfer of O.", "In 47 random cases with a rate, most of them small, a separate search from other random starts gave one over ten times higher in 1 (2%), by 300,000 times, and over ten times lower in 2.", "DFT refines only the potential's lowest saddle for a stage, unless that fails. "], "molecules": {"Pt(CH3)2(CO)2": {"spin": "singlet", "reacting_bonds": ["Pt–C 2.09 Å, order 0.88"], "charges_e": ["Pt +0.27"], "dipole_D": 1.46, "symmetry_number": 2}, "SiH2": {"spin": "singlet", "dipole_D": 0.27, "symmetry_number": 2}, "Pt(SiH2CH3)(CH3)(CO)2": {"spin": "singlet", "reacting_bonds": ["Pt–Si 2.37 Å, order 0.80", "Si–C 1.88 Å, order 1.11"], "charges_e": ["Pt +0.18", "Si +0.16"], "dipole_D": 2.08, "symmetry_number": 1}}, "the_parted_bond_in_the_product": "Pt–C 3.52 Å, order 0.00", "reaction_enthalpy_at_298_K_kJ_mol": {"ωB97M-V": -308.8, "PW6B95-D3(BJ)": -315.3, "PBE0-D3(BJ)": -324.9, "r²SCAN-D4": -325.9, "CCSD(T)": -303.4, "range": "22.5 kJ/mol, 7% of their mean size", "signs": "agree"}, "of_which_zero_point_kJ_mol": 16.3, "reaction_entropy_at_298_K_J_mol_K": -157.2, "ωB97M-V_reaction_free_energy_at_1_bar_kJ_mol": {"100 °C": -249.8, "200 °C": -233.6, "300 °C": -217.5, "400 °C": -201.5}, "paths": [{"whole_spin": "singlet", "tries": 64, "path": "The lowest found. A lower one may exist.", "stages": [{"no_barrier": "On the potential the free reactants can fall together into the product with no barrier. ωB97X-D3(BJ) single points at 24 places on that approach, from +2 to -361 kJ/mol over those molecules in their lowest spins, show none over 4 kJ/mol, though one between two of them wouldn't show, and that functional and basis tend to bind more than ωB97M-V does."}]}], "rates": {"no_saddle": "The methods enter only by the reaction's free energy, so their agreement says nothing of the rate's error.", "°C": [100, 200, 300, 400], "log10_rate_constant_cm3_per_molecule_and_s": {"hard spheres": [-9.4, -9.3, -9.3, -9.2]}, "ωB97M-V_log10_chance_per_collision": [0.0, 0.0, 0.0, 0.0], "ωB97M-V_limited_at_300_°C_by": "the reactants' meeting, so this is only a ceiling, and the need to line up can make the real rate far lower"}, "doubts": ["A single product has to lose its energy in collisions, so at a reactor's low pressure the rate can be far lower, or the product may fall apart in another way."], "run_times": ["search over shapes, conformers and spins, with the learned potential OrbMol-v2, 3 runs (3 to 16 atoms): 13 to 67 s each on 4 vCPUs (AMD EPYC, Intel Xeon).", "ωB97X-D3(BJ) relaxations and vibrations, and single points in four functionals, in PySCF, 2 runs (13 to 16 atoms): 477 to 1,081 s each on 8 vCPUs (AMD EPYC, Intel Xeon).", "ωB97X-D3(BJ) relaxations and vibrations, and single points in four functionals, in PySCF (3 atoms): 13 s on 4 vCPUs (AMD EPYC).", "search for a reaction's path, with the learned potential OrbMol-v2 (16 atoms): 491 s on 16 vCPUs (AMD EPYC).", "ωB97X-D3(BJ) single points along a path, in PySCF (16 atoms): 628 s on 8 vCPUs (Intel Xeon).", "ωB97X-D3(BJ) relaxation of a complex, its vibrations, and single points in four functionals, in PySCF (16 atoms): 1,585 s on 8 vCPUs (Intel Xeon).", "CCSD(T) in a triple-zeta basis, and MP2 in that and a quadruple-zeta one, in PySCF (13 atoms): 2,012 s on 16 vCPUs (Intel Xeon).", "CCSD(T) in a triple-zeta basis, and MP2 in that and a quadruple-zeta one, in PySCF (3 atoms): 7 s on 4 vCPUs (AMD EPYC).", "CCSD(T) in a triple-zeta basis, and MP2 in that and a quadruple-zeta one, in PySCF (16 atoms): 3,400 s on 32 vCPUs (AMD EPYC)."]}